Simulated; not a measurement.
{"formula": "Ba3Cr2H12", "space_group": "P-3m1", "property": "effective masses", "method": {"name": "r²SCAN without spin–orbit coupling or phonons, as the bare bands' conductivity masses, averaged over each edge's carriers at 300 K", "program": "The DFT code and BoltzTraP2 26.3.1", "known_error": "We have no test on magnets or on bands as narrow as its holes', whose masses depend strongly on the functional, and whose real carriers often hop as small polarons."}, "notes": ["A carrier's mass is the harmonic mean over directions.", "The distance to the next band is the least at one k-point, among the states within 0.1 eV of the edge.", "The moments are held in their order, which a real crystal may have lost at 300 K. Another order, even of nearly the same energy, can halve or double a heavy mass.", "Values are capped at 50 mₑ. A heavier mass is only rough, and the interpolation's noise can make it far too light.", "The remaining notes are on the crystal's structure and ground state.", "r²SCAN can choose the wrong magnetic order, or give one to a crystal that really has none."], "caution": "The crystal's structure or ground state is in some doubt; see the notes after the results.", "values": {"electron_mass_mₑ": 1.9, "electron_masses_by_direction_mₑ": {"in the ab plane": 1.3, "along c": "over 50"}, "electron_density_of_states_mass_mₑ": 3.9, "effective_density_of_conduction_states_at_300_K_per_cm3": 1.9e+20, "distance_to_the_next_conduction_band_of_its_spin_eV": 0.16, "hole_mass_mₑ": 39, "hole_masses_by_direction_mₑ": {"in the ab plane": 26, "along c": "over 50"}, "hole_density_of_states_mass_mₑ": 23, "effective_density_of_valence_states_at_300_K_per_cm3": 2.8e+21, "distance_to_the_next_valence_band_of_its_spin_eV": 0.0}, "structure": {"cell": {"a": 5.447, "c": 9.171}, "sites": [["Ba", "1a", 0, 0, 0], ["Ba", "2d", "1/3", "2/3", 0.3636], ["Cr", "2d", "1/3", "2/3", 0.7588], ["H", "6i", 0.1877, 0.8123, 0.6435], ["H", "6i", 0.4859, 0.5141, 0.8611]], "relaxed_in": "r²SCAN", "starting_structure": "a guess, made by putting other elements into another crystal's structure, and relaxing or resizing it with learned potentials"}, "ground_state": {"method": "r²SCAN", "program": "dft", "energy_above_hull_meV_per_atom": 11, "magnetic_order": "antiferromagnetic"}, "notes_on_the_results": {"notes": ["Electrons: 1.29 mₑ in the ab plane and 670 along c, with a harmonic mean of 1.94. Their density-of-states mass, with all bands and valleys, is 3.91 mₑ. At the edge's own wavevector, the next band of its spin lies 0.21 eV higher. Among the states within 0.1 eV of the edge, that vertical distance falls to about 0.16 eV.", "Holes: 26.0 mₑ in the ab plane and 3200 along c, with a harmonic mean of 38.9. Their density-of-states mass, with all bands and valleys, is 22.9 mₑ. At the edge's own wavevector, the next band of its spin lies 0.14 eV lower. Among the states within 0.1 eV of the edge, that vertical distance falls to zero.", "The magnetic cell is twice as large as the crystal's primitive cell. That folds the bands, so the next band can be the same one, brought from another wavevector.", "The remaining notes are on the crystal's structure and ground state.", "Without a U, the gap in r²SCAN of a compound with moments on an open d shell can be several times too narrow."]}, "run_times": {"this_property": ["r²SCAN single point with band energies, 6 runs (34 atoms, 98 k-points, spin-polarised): from 15 s (bands at 1 k-point) to 1.9 min (bands at 320 k-points) on 16 vCPUs (Intel Xeon), summing to 5.7 min.", "BoltzTraP2, band interpolation and Boltzmann transport (34 atoms, 20 bands, 183 irreducible k-points): 4 s on 4 vCPUs (AMD EPYC).", "Together these used 92 vCPU-minutes."]}}